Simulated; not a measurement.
{"formula": "Fr2RbGaF6", "space_group": "Fm-3m", "property": "relaxed structure and formation energy", "method": {"name": "r²SCAN", "program": "dft", "known_error": "On oxides and halides in our tests, it missed measured formation enthalpies by 0.07 eV per atom and volumes by 1% on average."}, "notes": ["A learned potential took the relaxation's first steps, and DFT finished it. No distortion of lower symmetry was looked for, except any that an order of spins or orbitals brings, so the crystal may be unstable against one.", "The values with spin–orbit coupling rest on a further run, with no atom moved. All the others leave it out.", "The hull is built from a list of measured and predicted phases of these elements, in the same method. Most of those were relaxed by a learned potential and then loosely by DFT, which in a few left the potential's cell as it was.", "Our list of phases has no other structure of this formula, so none was compared.", "Nearly all the compounds of Fr from which the hull is built are copies of like elements' compounds, so a missing competing phase is likelier than usual.", "Francium has no stable isotope, so this crystal is radioactive.", "The gap of a halide in r²SCAN is typically 25 to 35% too narrow, by our tests."], "structure": {"cell": {"a": 9.241}, "sites": [["Fr", "8c", 0.25, 0.25, 0.25], ["Rb", "4a", 0, 0, 0], ["Ga", "4b", 0.5, 0.5, 0.5], ["F", "24e", 0.2937, 0, 0]], "relaxed_in": "r²SCAN", "before_relaxation": {"source": "a guess, made by putting other elements into another crystal's structure, with its cell estimated from like compounds, by learned potentials and a fit to DFT's volumes", "space_group": "Fm-3m", "cell": {"a": 9.277}, "sites": [["Fr", "8c", 0.25, 0.25, 0.25], ["Rb", "4a", 0, 0, 0], ["Ga", "4b", 0.5, 0.5, 0.5], ["F", "24e", 0.2918, 0, 0]]}}, "values": {"formation_energy_eV_per_atom": -3.038, "energy_above_hull_meV_per_atom": 0, "band_gap_eV": 6.81, "gap_is_direct": false, "least_direct_gap_eV": 6.83, "density_g_per_cm3": 6.02, "volume_Å3_per_atom": 19.73, "magnetic_order": "none", "formation_energy_with_spin_orbit_eV_per_atom": -3.037, "band_gap_with_spin_orbit_eV": 6.74, "least_direct_gap_with_spin_orbit_eV": 6.8, "dimensions_of_bonding": 3, "is_polar": false, "nearest_neighbours_Å": {"Ga–F": 1.91, "Rb–F": 2.71, "Fr–F": 3.29}, "neighbours": {"Fr": "12 F at 3.29 Å [distorted FrF₁₂ cuboctahedron]", "Rb": "6 F at 2.71 Å [RbF₆ octahedron]", "Ga": "6 F at 1.91 Å [GaF₆ octahedron]", "F": "1 Ga at 1.91 Å, 1 Rb at 2.71 Å and 4 Fr at 3.29 Å"}, "lowest_mixture_of_other_formulas": [{"formula": "Fr3GaF6", "space_group": "Fm-3m", "share_of_atoms": 0.667, "formation_energy_eV_per_atom": -2.981, "structure_is_by_analogy": true}, {"formula": "Rb3GaF6", "space_group": "I4/m", "share_of_atoms": 0.333, "formation_energy_eV_per_atom": -3.048, "structure_is_by_analogy": true}], "energy_above_that_mixture_meV_per_atom": -34}, "notes_on_the_results": {"notes": ["The formation energy is relative to bcc Fr (a calculated form, as the solid has never been made), bcc Rb, α-Ga and F₂ molecules.", "The relaxed crystal is itself among the listed phases, one built by analogy with a form of Cs₂RbGaF₆.", "No moments survive from a start with parallel spins.", "The band gap is indirect, from a point near k = (0.67, 0.67, 0) to Γ. The least direct gap lies at Γ. Here k is in the reciprocal axes of the conventional cell."]}, "run_times": {"relaxation_and_ground_state": ["The learned potential PET-MAD, first guess at the structure, which DFT may not use (10 atoms): 16 s on 4 vCPUs (AMD EPYC).", "r²SCAN single point, 3 runs (10 atoms): from 2 s (3×3×3 k-mesh) to 18 s (4×4×4 k-mesh, spin-polarised) on 4 vCPUs, summing to 29 s.", "r²SCAN relaxation (10 atoms, 4×4×4 k-mesh, 5 steps): 15 s on 4 vCPUs (AMD EPYC).", "r²SCAN single point with band energies, 2 runs (10 atoms, 4×4×4 k-mesh): 4 s (bands at 9 k-points) and 16 s (bands at 33 k-points) on 4 vCPUs.", "r²SCAN+SOC single point with band energies (10 atoms, 3×3×3 k-mesh, bands at 8 k-points): 16 s on 4 vCPUs (AMD EPYC).", "Together these used 6.4 vCPU-minutes."]}}